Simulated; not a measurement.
{"series": "Fe at the grain boundaries of Cu (fcc)", "what_changes": "the boundary", "about": "These values are gathered from the members' own records, and the series may have further members that aren't given here. A pair of members is compared in the methods that have both. The methods disagree on it if two put it in opposite orders, each by more than any stated margin, and it's otherwise too close to tell if one is within that margin. Signs are counted likewise. A percentage is null where the mean size is within the margin. Agreement between methods doesn't show that they're right.", "quantities": [{"quantity": "segregation energy, in eV: the guest's lowest form at the boundary less its lowest in the bulk, so negative where it's bound", "methods_and_checks": ["r²SCAN relaxations, from a learned potential's search, with the other methods as single points on those structures, scaled to their own lattices. They're at 0 K, with one guest in a small periodic cell. In our tests on 14 cases in metals, twice the area moved the lowest segregation energy by 0.04 eV on average (6% of the mean size, and at most 0.20 eV), and the change in the work of separation by 0.05 eV on average (5% of the mean size, and at most 0.39 eV). Harder searches on other potentials found a form over 0.05 eV lower, in the bulk or at the boundary, in none of 40 random cases, and on the faces in 1 of 40. This sort missed its lab check, of segregation energies in metals. Differences between guests' enthalpies in one metal were off by 0.43 eV, or 139% of their measured size. The median of three of our higher-energy boundaries stood for a polycrystal. Ours is the lowest site's energy at 0 K, while a measurement is made hot, and averages over many sites."], "members": [{"member": "Σ3 (111)[1-10] symmetric tilt boundary", "r²SCAN": 0.0, "PBEsol": 0.01, "RPBE": 0.0}, {"member": "Σ11 (113)[1-10] symmetric tilt boundary", "r²SCAN": -0.03, "PBEsol": 0.02, "RPBE": 0.02}, {"member": "Σ3 (112)[1-10] symmetric tilt boundary", "r²SCAN": -0.06, "PBEsol": 0.01, "RPBE": 0.0}, {"member": "Σ5 (310)[001] symmetric tilt boundary", "r²SCAN": -0.27, "PBEsol": -0.11, "RPBE": -0.11}, {"member": "Σ5 (210)[001] symmetric tilt boundary", "r²SCAN": -0.09, "RPBE": 0.02}], "agreement": {"margin": 0.05, "RPBE against r²SCAN": {"on_each_member's_sign": {"agree": 1, "disagree": 0, "too_close_to_tell": 4}, "on_each_pair's_order": {"agree": 4, "disagree": 0, "too_close_to_tell": 6}, "mean_difference": 0.076, "mean_absolute_difference_as_percent_of_the_mean_size": 84.4, "mean_absolute_difference_in_changes_between_members_as_percent_of_their_mean_size": 63.3}, "PBEsol against r²SCAN": {"on_each_member's_sign": {"agree": 1, "disagree": 0, "too_close_to_tell": 3}, "on_each_pair's_order": {"agree": 3, "disagree": 0, "too_close_to_tell": 3}, "mean_difference": 0.0725, "mean_absolute_difference_as_percent_of_the_mean_size": 80.6, "mean_absolute_difference_in_changes_between_members_as_percent_of_their_mean_size": 56.0}}}, {"quantity": "change in the ideal work of separation, in eV for each guest, when the boundary is parted into two free faces, with the guest in its lowest form on or just under either face", "methods_and_checks": ["r²SCAN relaxations, from a learned potential's search, with the other methods as single points on those structures, scaled to their own lattices. They're at 0 K, with one guest in a small periodic cell. In our tests on 14 cases in metals, twice the area moved the lowest segregation energy by 0.04 eV on average (6% of the mean size, and at most 0.20 eV), and the change in the work of separation by 0.05 eV on average (5% of the mean size, and at most 0.39 eV). Harder searches on other potentials found a form over 0.05 eV lower, in the bulk or at the boundary, in none of 40 random cases, and on the faces in 1 of 40. This sort passed its lab check, of the sign of a guest's effect on cohesion in metals. Most of those measurements are loose, and the size of the change is unchecked."], "members": [{"member": "Σ3 (111)[1-10] symmetric tilt boundary", "r²SCAN": -0.02, "PBEsol": 0.02, "RPBE": 0.01}, {"member": "Σ11 (113)[1-10] symmetric tilt boundary", "r²SCAN": -0.04, "PBEsol": -0.1, "RPBE": -0.09}, {"member": "Σ3 (112)[1-10] symmetric tilt boundary", "r²SCAN": 0.03, "PBEsol": -0.02, "RPBE": -0.02}, {"member": "Σ5 (310)[001] symmetric tilt boundary", "r²SCAN": 0.18, "PBEsol": 0.0, "RPBE": 0.01}, {"member": "Σ5 (210)[001] symmetric tilt boundary", "r²SCAN": -0.03, "RPBE": -0.14}], "agreement": {"margin": 0.05, "RPBE against r²SCAN": {"on_each_member's_sign": {"agree": 0, "disagree": 0, "too_close_to_tell": 5}, "on_each_pair's_order": {"agree": 4, "disagree": 0, "too_close_to_tell": 6}, "mean_difference": -0.07, "mean_absolute_difference_as_percent_of_the_mean_size": 136.7, "mean_absolute_difference_in_changes_between_members_as_percent_of_their_mean_size": 92.0}, "PBEsol against r²SCAN": {"on_each_member's_sign": {"agree": 0, "disagree": 0, "too_close_to_tell": 4}, "on_each_pair's_order": {"agree": 2, "disagree": 0, "too_close_to_tell": 4}, "mean_difference": -0.0625, "mean_absolute_difference_as_percent_of_the_mean_size": 122.2, "mean_absolute_difference_in_changes_between_members_as_percent_of_their_mean_size": 94.4}}}]}